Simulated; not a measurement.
{"formula": "Mo12PtSi3", "space_group": "Pmmm", "property": "orbital make-up of the electronic states", "method": {"name": "r²SCAN, with Löwdin's projections of the states", "program": "our DFT code", "known_error": "In our tests on 61 crystals, our DFT code and VASP agreed within 0.05 eV on a centre and 1 point on a share nine times in ten, but another choice of orbitals often changes a share by 10 to 60% of itself, and typically moves a centre by 0.1 eV, or by 0.3 for an early metal's d and 0.7 for a metal's p."}, "notes": ["Our DFT code projects the states on free atoms' orbitals, made orthogonal by Löwdin's method, and our own script averages over energy, so counts and shares are approximate.", "A shell's centre is the mean energy of the middle 80% of its filled states, over all its element's atoms, and its marks are the means around their 10% and 90% points. Its count includes its share of the bonds, so a formally empty shell has one too.", "Energies are from the Fermi level, and states are counted down to −12 eV, or −17 for Mo 4d and Si 3p. A shell may have gaps between its marks, so its centre is a mean and needn't be a level. Weight in a distant band can pull a mark far out, and the centre too.", "Densities of states are of both spins, and are converged to about 5%, except beside narrow peaks and in dips. Those at the Fermi level are averaged over about 0.1 eV, so beside a steep edge they take in its tail.", "The rest of the states lies in shells that aren't named, such as most elements' outer s, or in no orbital, as between the atoms. Most metals' empty p shells aren't projected on, so their neighbours' counts and shares take in part of that weight.", "These states are calculated without spin–orbit coupling, which would split Pt 5d."], "values": {"filled_shells": {"Mo 4d": {"electrons_per_atom": 5.3, "centre_eV": -3.02, "lower_mark_eV": -5.5, "upper_mark_eV": -0.9}, "Pt 5d": {"electrons_per_atom": 8.7, "centre_eV": -4.54, "lower_mark_eV": -5.8, "upper_mark_eV": -1.5}, "Si 3p": {"electrons_per_atom": 2.8, "centre_eV": -4.36, "lower_mark_eV": -6.0, "upper_mark_eV": -1.6}}, "states_at_the_fermi_level_per_eV_per_atom": 0.45, "mean_states_per_eV_per_atom_in_ranges_from_the_fermi_level": {"−1.5 to 0 eV": 0.69, "−0.3 to 0 eV": 0.43, "0 to 0.3 eV": 0.52, "0 to 1.5 eV": 0.65}, "shares_at_the_fermi_level_percent": {"Mo 4d": 83, "Pt 5d": 5, "Si 3p": 5, "the rest": 7}, "states_at_the_fermi_level_per_eV_per_atom_of_its_element": {"Mo 4d": 0.49, "Pt 5d": 0.39, "Si 3p": 0.11}}, "structure": {"cell": {"a": 4.908, "b": 4.915, "c": 9.83}, "sites": [["Mo", "2m", 0, 0.2426, 0], ["Mo", "2n", 0, 0.2506, 0.5], ["Mo", "2s", 0.5, 0, 0.1288], ["Mo", "2s", 0.5, 0, 0.3764], ["Mo", "4x", 0.2462, 0.5, 0.2536], ["Pt", "1f", 0.5, 0.5, 0], ["Si", "1h", 0.5, 0.5, 0.5], ["Si", "2q", 0, 0, 0.2505]], "relaxed_in": "r²SCAN", "starting_structure": "a guess, made by putting other elements into another crystal's structure, and relaxing or resizing it with learned potentials"}, "ground_state": {"method": "r²SCAN", "program": "our DFT code", "energy_above_hull_meV_per_atom": 11, "magnetic_order": "none"}, "notes_on_the_results": {"notes": ["Within 1.5 eV of the Fermi level the density of states, per eV and atom and averaged over about 0.1 eV, is highest (1.02) at +1.40 eV. Within 1.5 eV of the Fermi level it is lowest (0.42) at −0.15 eV."]}, "run_times": {"this_property": ["Our DFT code, r²SCAN single point with density of states (16 atoms, 196 k-points, 1,372-point k-mesh for the density of states): 44 s on 16 vCPUs (AMD EPYC)."]}}